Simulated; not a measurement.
{"formula": "Sr7CaPd2O12", "space_group": "R32", "property": "elastic stiffness", "method": {"name": "r²SCAN, from the stresses under strains of about 1% with the atoms relaxed, at 0 K", "program": "dft", "known_error": "In our tests of r²SCAN on semiconductors and insulators without moments, the bulk modulus was typically 6% from the measured one (167 crystals), and the shear modulus 4%, mostly too high (57)."}, "notes": ["The constants are the independent ones, in Voigt's notation, with x along a and y in the plane of a and b.", "The first three moduli are a polycrystal's, as Hill's means of Reuss's and Voigt's bounds, and they give the sound speeds and the Debye temperature. The hydrostatic bulk modulus is a single crystal's, in the limit of zero pressure. The minimum conductivity is Cahill's estimate of what vibrations alone would carry in the same solid fully disordered, at high temperature, and isn't the crystal's.", "An elastically stable crystal can still have unstable vibrations.", "The remaining notes are on the crystal's structure and ground state.", "In our tests on compounds of Rh, Ir, Pd, Pt or Au with oxygen or a halogen, the gap in r²SCAN was typically 30 to 50% narrower than HSE06's, which may itself be too wide."], "structure": {"cell": {"a": 9.721, "c": 11.686}, "sites": [["Sr", "3a", 0, 0, 0], ["Sr", "9d", 0.3686, 0, 0], ["Sr", "9e", 0.6336, 0, 0.5], ["Ca", "3b", 0, 0, 0.5], ["Pd", "6c", 0, 0, 0.2536], ["O", "18f", 0.0255, 0.1833, 0.1518], ["O", "18f", 0.0254, 0.8445, 0.643]], "relaxed_in": "r²SCAN", "starting_structure": "a guess, made by putting other elements into another crystal's structure, and relaxing or resizing it with learned potentials"}, "values": {"bulk_modulus_GPa": 107, "shear_modulus_GPa": 60.2, "young_modulus_GPa": 152, "poisson_ratio": 0.26, "elastically_stable": true, "elastic_constants_GPa": {"C11": 174, "C12": 70.3, "C13": 64.0, "C33": 227, "C44": 63.8, "C14": 5.8}, "density_g_per_cm3": 5.51, "hydrostatic_bulk_modulus_GPa": 107, "bulk_modulus_bounds_GPa": [107, 108], "shear_modulus_bounds_GPa": [59.3, 61.1], "universal_anisotropy_index": 0.16, "bulk_over_shear_modulus": 1.79, "young_moduli_along_x_y_z_GPa": [138, 138, 193], "linear_compressibilities_along_x_y_z_per_TPa": [3.44, 3.44, 2.46], "longitudinal_sound_speed_km_per_s": 5.84, "transverse_sound_speed_km_per_s": 3.3, "mean_sound_speed_km_per_s": 3.67, "debye_temperature_K": 449, "minimum_lattice_thermal_conductivity_W_per_m_K": 1.2}, "ground_state": {"method": "r²SCAN", "program": "dft", "energy_above_hull_meV_per_atom": 0, "magnetic_order": "none"}, "run_times": {"this_property": ["r²SCAN relaxation in a fixed cell for the elastic constants, 5 runs (22 atoms, 54 k-points): from 11 s (1 step) to 27 s (4 steps) on 16 vCPUs (AMD EPYC), summing to 1.8 min."]}}